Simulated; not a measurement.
{"series": "Fe in conducting carbides, between the sites", "what_changes": "the host", "about": "These values are gathered from the members' own records, and the series may have further members that aren't given here. A pair of members is compared in the methods that have both. The methods disagree on it if two put it in opposite orders, each by more than any stated margin, and it's otherwise too close to tell if one is within that margin. Signs are counted likewise. A percentage is null where the mean size is within the margin. Agreement between methods doesn't show that they're right.", "quantities": [{"quantity": "the solution energy from the guest's element, in eV", "methods_and_checks": ["Calculated in the DFT code at 0 K, at r²SCAN's structures, which began from a learned potential's search. The other methods are single points. These solution energies haven't been checked against measurements."], "members": [{"member": "TiC", "r²SCAN": 5.92, "PBEsol": 5.87, "RPBE": 5.6, "optB86b-vdW": 5.82}, {"member": "Ti₂AlC", "r²SCAN": 1.4, "PBEsol": 1.28, "RPBE": 1.26, "optB86b-vdW": 1.22}, {"member": "Ti₃SiC₂", "r²SCAN": 1.07, "PBEsol": 0.89, "RPBE": 0.91, "optB86b-vdW": 0.96}, {"member": "V₂AlC", "r²SCAN": 3.12, "PBEsol": 2.9, "RPBE": 2.81, "optB86b-vdW": 2.77}, {"member": "ZrC", "r²SCAN": 5.45, "PBEsol": 5.39, "RPBE": 5.28, "optB86b-vdW": 5.42}, {"member": "NbC", "note": "Its own record lists a doubt.", "r²SCAN": 4.68, "PBEsol": 4.19, "RPBE": 4.25, "optB86b-vdW": 4.21}, {"member": "Mo₂C", "r²SCAN": 4.0, "PBEsol": 3.61, "RPBE": 3.74, "optB86b-vdW": 3.52}, {"member": "hexagonal MoC", "r²SCAN": 5.93, "PBEsol": 5.46, "RPBE": 5.5, "optB86b-vdW": 5.42}, {"member": "HfC", "r²SCAN": 6.23, "PBEsol": 6.12, "RPBE": 5.95, "optB86b-vdW": 6.13}, {"member": "TaC", "r²SCAN": 5.69, "PBEsol": 5.1, "RPBE": 5.22, "optB86b-vdW": 5.12}, {"member": "Ta₂AlC", "r²SCAN": 1.69, "PBEsol": 1.54, "RPBE": 1.57, "optB86b-vdW": 1.51}, {"member": "Ta₂C", "r²SCAN": 4.57, "PBEsol": 4.03, "RPBE": 4.19, "optB86b-vdW": 4.07}, {"member": "WC", "r²SCAN": 6.46, "PBEsol": 5.94, "RPBE": 6.0, "optB86b-vdW": 5.94}, {"member": "W₂C", "r²SCAN": 3.58, "PBEsol": 2.92, "RPBE": 3.17, "optB86b-vdW": 2.84}], "agreement": {"margin": 0.05, "PBEsol against r²SCAN": {"on_each_member's_sign": {"agree": 14, "disagree": 0}, "on_each_pair's_order": {"agree": 87, "disagree": 2, "too_close_to_tell": 2}, "mean_difference": -0.325, "mean_absolute_difference_as_percent_of_the_mean_size": 7.6, "mean_absolute_difference_in_changes_between_members_as_percent_of_their_mean_size": 11.8}, "RPBE against r²SCAN": {"on_each_member's_sign": {"agree": 14, "disagree": 0}, "on_each_pair's_order": {"agree": 88, "disagree": 1, "too_close_to_tell": 2}, "mean_difference": -0.31, "mean_absolute_difference_as_percent_of_the_mean_size": 7.3, "mean_absolute_difference_in_changes_between_members_as_percent_of_their_mean_size": 6.8}, "optB86b-vdW against r²SCAN": {"on_each_member's_sign": {"agree": 14, "disagree": 0}, "on_each_pair's_order": {"agree": 87, "disagree": 2, "too_close_to_tell": 2}, "mean_difference": -0.346, "mean_absolute_difference_as_percent_of_the_mean_size": 8.1, "mean_absolute_difference_in_changes_between_members_as_percent_of_their_mean_size": 12.0}}}, {"quantity": "the migration barrier as an interstitial, along the easiest direction, in eV", "methods_and_checks": ["Calculated in the DFT code at 0 K, at r²SCAN's structures, which began from a learned potential's search. The other methods are single points. Interstitials' barriers in compounds haven't been checked against measurements."], "members": [{"member": "TiC", "r²SCAN": 1.25, "PBEsol": 0.6, "RPBE": 0.82, "optB86b-vdW": 0.66}, {"member": "Ti₂AlC", "r²SCAN": 0.32, "PBEsol": 0.39, "RPBE": 0.32, "optB86b-vdW": 0.37}, {"member": "Ti₃SiC₂", "r²SCAN": 0.63, "PBEsol": 0.58, "RPBE": 0.55, "optB86b-vdW": 0.57}, {"member": "V₂AlC", "r²SCAN": 0.33, "PBEsol": 0.27, "RPBE": 0.24, "optB86b-vdW": 0.25}, {"member": "ZrC", "r²SCAN": 1.16, "PBEsol": 0.8, "RPBE": 0.9, "optB86b-vdW": 0.78}, {"member": "NbC", "note": "Its own record lists a doubt.", "r²SCAN": 2.02, "PBEsol": 2.09, "RPBE": 1.99, "optB86b-vdW": 2.01}, {"member": "Mo₂C", "r²SCAN": 0.9, "PBEsol": 0.83, "RPBE": 0.76, "optB86b-vdW": 0.81}, {"member": "hexagonal MoC", "r²SCAN": 1.61, "PBEsol": 1.43, "RPBE": 1.47, "optB86b-vdW": 1.55}, {"member": "HfC", "r²SCAN": 1.29, "PBEsol": 0.99, "RPBE": 1.09, "optB86b-vdW": 0.97}, {"member": "TaC", "r²SCAN": 2.06, "PBEsol": 2.12, "RPBE": 2.0, "optB86b-vdW": 2.02}, {"member": "Ta₂AlC", "r²SCAN": 0.45, "PBEsol": 0.43, "RPBE": 0.35, "optB86b-vdW": 0.4}, {"member": "Ta₂C", "r²SCAN": 2.83, "PBEsol": 2.61, "RPBE": 2.58, "optB86b-vdW": 2.51}, {"member": "WC", "r²SCAN": 2.95, "PBEsol": 2.7, "RPBE": 2.77, "optB86b-vdW": 2.78}, {"member": "W₂C", "r²SCAN": 1.5, "PBEsol": 1.84, "RPBE": 1.63, "optB86b-vdW": 1.76}], "agreement": {"margin": 0.05, "PBEsol against r²SCAN": {"on_each_member's_sign": {"agree": 14, "disagree": 0}, "on_each_pair's_order": {"agree": 82, "disagree": 3, "too_close_to_tell": 6}, "mean_difference": -0.116, "mean_absolute_difference_as_percent_of_the_mean_size": 14.0, "mean_absolute_difference_in_changes_between_members_as_percent_of_their_mean_size": 27.1}, "RPBE against r²SCAN": {"on_each_member's_sign": {"agree": 14, "disagree": 0}, "on_each_pair's_order": {"agree": 85, "disagree": 2, "too_close_to_tell": 4}, "mean_difference": -0.131, "mean_absolute_difference_as_percent_of_the_mean_size": 10.8, "mean_absolute_difference_in_changes_between_members_as_percent_of_their_mean_size": 15.2}, "optB86b-vdW against r²SCAN": {"on_each_member's_sign": {"agree": 14, "disagree": 0}, "on_each_pair's_order": {"agree": 83, "disagree": 3, "too_close_to_tell": 5}, "mean_difference": -0.133, "mean_absolute_difference_as_percent_of_the_mean_size": 12.8, "mean_absolute_difference_in_changes_between_members_as_percent_of_their_mean_size": 23.5}}}]}